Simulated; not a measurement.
{"material": "Pm-3m SrTiO₃(110) on Pbam Pb₃O₄(100)", "family": "junctions of semiconductors and insulators", "design": {"substrate": "Pb3O4", "film": "SrTiO3", "fit": 1}, "method": "One abrupt interface between two stoichiometric slabs in vacuum, at 0 K, with the film strained to the substrate. Indices are on the axes of each space group's standard setting. Each crystal was relaxed beforehand in r²SCAN+rVV10 in VASP. The learned potential PET-MAD ranked its faces and endings, and with D3 chose the arrangement, and but for magnetic metals and some other magnets set the film's thinning and inner displacements and each slab's far face, which DFT holds as they are. r²SCAN+rVV10 in our DFT code (PAW, 480 eV, dipole correction) relaxed up to 6 Å on each side of the interface, and the same atoms of each slab alone, for up to three pairs of endings. The values are those of the pair with the highest work of separation less the cost of its two cuts, which is the potential's less what the bare slabs gain in DFT. Band edges are those of the unstrained bulk crystals in HSE06, plus any spin–orbit shift from r²SCAN in VASP, lined up by the atoms' potentials in each slab's middle, and followed to the interface along any field there.", "check_against_measurements": {"summary": "The valence offsets were compared with published measurements on 103 pairs, whatever face was measured, and the conduction offsets on 40, many of them derived from measured gaps. They were 0.91 and 0.93 eV off (root mean square). Half of the valence offsets were within 0.38 eV, but 19 missed by over 1 eV, and the worst by 3.9 eV. Sorted afterwards, those with a face that is said to be made neutral by a partly filled plane, or with a warning of a field, did no better than predicting no change, and those with a gap of over 6 eV were about 1.2 eV off. The work and the dipole are unchecked. About a fifth of the library was added after this comparison: most of its magnets, ordered alloys and semimetals, every crystal of over 24 atoms, and those with Pr, Nd or a noble gas.", "properties": {"valence offset": {"bar": "missed, with a mean error in a change of 0.92 eV, against a bar of 0.35 and 1.76 for predicting no change", "least_change_taken_as_resolved": "0.95 eV"}, "conduction offset": {"bar": "missed, with a mean error in a change of 0.70 eV, against a bar of 0.35 and 1.42 for predicting no change", "least_change_taken_as_resolved": "0.95 eV"}}}, "warnings": ["Nothing tests how far the two crystals would react in time, or whether this interface could be grown. Other faces, endings or oxygen contents can give very different values."], "caution": "Some of these results are doubtful; see the notes after them.", "substrate": {"formula": "Pb3O4", "space_group": "Pbam", "lattice_lengths_A": [6.808, 9.883, 3.439], "face": "(100)", "cells_in_the_ending": 1, "outer_planes_before_relaxing": "O₂, Pb₃ at 1.1 Å, O₂ at 2.2 Å", "on_the_relaxed_bare_face": "each element's outermost atom lies at a depth of 0.0 Å for O and 0.9 Å for Pb", "hse06_gap_eV": 1.74, "r2scan_rvv10_gap_without_spin_orbit_coupling_eV": 1.23, "spin_orbit_coupling_included": true, "bare_ionisation_energy_eV": 6.44, "bare_electron_affinity_eV": 4.7}, "film": {"formula": "SrTiO3", "space_group": "Pm-3m", "lattice_lengths_A": [3.902, 3.902, 3.902], "face": "(110)", "cells_in_the_ending": 1, "outer_planes_before_relaxing": "O, SrTiO at 1.4 Å, O₂ at 2.8 Å (the cut goes through a plane of O₂, and leaves it partly filled, with O)", "on_the_relaxed_bare_face": "each element's outermost atom lies at a depth of 0.0 Å for O, 1.0 Å for Sr and 1.1 Å for Ti", "note": "The lattice lengths are the unstrained crystal's, and the bare levels the strained film's.", "hse06_gap_eV": 3.34, "r2scan_rvv10_gap_without_spin_orbit_coupling_eV": 2.27, "spin_orbit_coupling_included": true, "bare_ionisation_energy_eV": 7.0, "bare_electron_affinity_eV": 3.66}, "fit": "3 cells of SrTiO₃(110) on 2 of Pb₃O₄(100), with [1-11] along [001], in 68.0 Å² and 203 atoms; the film is strained by +3.4% and +1.8% in the plane and −1.4% along its normal", "values": {"valence_offset_eV": -0.66, "conduction_offset_eV": 0.94, "work_of_separation_J_per_m2": 1.12, "shortest_distance_across_A": 1.97, "interface_dipole_eV": -0.1, "alignment": "straddling (type I), with the lower conduction edge in Pb₃O₄ and the higher valence edge in Pb₃O₄"}, "standard_errors": {}, "definitions": {"valence_offset_eV": "The film's valence edge less the substrate's.", "conduction_offset_eV": "The film's conduction edge less the substrate's.", "work_of_separation_J_per_m2": "The energy to part the interface into two relaxed slabs, with the film still strained.", "shortest_distance_across_A": "The shortest distance between an atom of the substrate and one of the film.", "interface_dipole_eV": "How far joining raises the film's levels against the substrate's, from where a common vacuum level puts them."}, "search": ["the learned potential PET-MAD, with D3's dispersion, relaxed 32 placings, and has a work of separation of 1.22 J/m² for this one", "Pb₃O₄ ends, before relaxing and in one cell of its face, in O₂, Pb₃ at 1.1 Å, O₂ at 2.2 Å", "SrTiO₃ ends, before relaxing and in one cell of its face, in O, SrTiO at 1.4 Å, O₂ at 2.8 Å (the cut goes through a plane of O₂, and leaves it partly filled, with O)"], "other_endings": [], "bonding": "shortest distance across 1.97 Å (Ti–O, the film's atom first); contacts within 1.17 times their covalent radii and 0.7 Å of both atoms' shortest: Ti–O 2.9 per nm² at 1.97 Å, O–Pb 4.4 per nm² at 2.10–2.33 Å, Sr–O 2.9 per nm² at 2.46–2.55 Å, Sr–Pb 1.5 per nm² at 3.57 Å", "structure": {"cell_A": [[6.878, 0.0, 0.0], [0.0, 9.883, 0.0], [0.0, 0.0, 56.0]], "symbols": "O O Pb Pb Pb O O O O Pb Pb Pb O O O O Pb Pb Pb O O O O Pb Pb Pb O O O O Pb Pb Pb O O O O Pb Pb Pb O O O O Pb Pb Pb O O O O Pb Pb Pb O O O O Pb Pb Pb O O O O Pb Pb Pb O O O O Pb Pb Pb O O O O Pb Pb Pb O O O O Pb Pb Pb O O O O Pb Pb Pb O O O Sr Ti O O O Sr Ti O O O Sr Ti O O O Sr Ti O O O Sr Ti O O O Sr Ti O O O Sr Ti O O O Sr Ti O O O Sr Ti O O O Sr Ti O O O Sr Ti O O O Sr Ti O O O Sr Ti O O O Sr Ti O O O Sr Ti O O O Sr Ti O O O Sr Ti O O O Sr Ti O O O Sr Ti O O O Sr Ti O O O Sr Ti O O", "substrate_atoms": 98, "positions_from_the_learned_potential_A": [[1.72, 1.01, 6.97], [0.0, 8.01, 7.0], [1.72, 3.1, 8.02], [0.0, 0.05, 7.89], [1.72, 6.94, 7.98], [0.0, 1.98, 9.02], [1.72, 8.99, 9.06], [1.72, 4.05, 10.26], [6.88, 6.85, 10.35], [1.72, 1.83, 11.35], [0.0, 4.95, 11.38], [1.72, 8.05, 11.38], [0.0, 3.03, 12.38], [1.72, 5.83, 12.48], [1.72, 0.89, 13.67], [0.0, 7.97, 13.76], [1.72, 3.09, 14.72], [0.0, 0.0, 14.77], [1.72, 6.79, 14.83], [0.0, 1.91, 15.78], [1.72, 8.99, 15.88], [1.72, 4.05, 17.07], [0.0, 6.85, 17.17], [1.72, 1.85, 18.12], [0.0, 4.94, 18.18], [1.72, 8.04, 18.23], [0.0, 3.03, 19.19], [1.72, 5.83, 19.29], [1.72, 0.89, 20.47], [0.0, 7.97, 20.57], [1.72, 3.09, 21.53], [0.0, 0.0, 21.58], [1.72, 6.79, 21.63], [0.0, 1.91, 22.59], [1.72, 8.99, 22.69], [1.72, 4.05, 23.88], [0.0, 6.85, 23.98], [1.72, 1.91, 24.86], [0.0, 4.96, 24.98], [1.73, 8.07, 25.04], [0.01, 3.03, 25.95], [1.75, 5.83, 26.11], [1.58, 1.0, 27.76], [0.01, 7.89, 27.37], [1.77, 3.28, 28.27], [6.84, 9.76, 28.54], [1.64, 6.81, 28.4], [6.15, 1.45, 29.99], [1.03, 8.51, 30.05], [5.16, 1.01, 6.97], [3.44, 8.01, 7.0], [5.16, 3.1, 8.02], [3.44, 0.05, 7.89], [5.16, 6.94, 7.98], [3.44, 1.98, 9.02], [5.16, 8.99, 9.06], [5.16, 4.05, 10.26], [3.44, 6.85, 10.35], [5.16, 1.83, 11.35], [3.44, 4.95, 11.38], [5.16, 8.05, 11.38], [3.44, 3.03, 12.38], [5.16, 5.83, 12.48], [5.16, 0.89, 13.67], [3.44, 7.97, 13.76], [5.16, 3.09, 14.72], [3.44, 0.0, 14.77], [5.16, 6.79, 14.83], [3.44, 1.91, 15.78], [5.16, 8.99, 15.88], [5.16, 4.05, 17.07], [3.44, 6.85, 17.17], [5.16, 1.85, 18.12], [3.44, 4.94, 18.18], [5.16, 8.04, 18.23], [3.44, 3.03, 19.19], [5.16, 5.83, 19.29], [5.16, 0.89, 20.47], [3.44, 7.97, 20.57], [5.16, 3.09, 21.53], [3.44, 0.0, 21.58], [5.16, 6.79, 21.63], [3.44, 1.91, 22.59], [5.16, 8.99, 22.69], [5.16, 4.05, 23.88], [3.44, 6.85, 23.98], [5.14, 1.87, 24.99], [3.45, 4.95, 24.97], [5.17, 8.05, 24.95], [3.41, 3.06, 26.05], [5.17, 5.82, 26.04], [5.23, 0.99, 27.39], [3.04, 8.26, 27.49], [5.43, 3.05, 28.49], [3.51, 0.19, 28.54], [4.97, 6.73, 28.35], [3.51, 2.36, 29.18], [5.13, 8.77, 29.24], [5.75, 6.52, 49.03], [1.0, 5.61, 47.98], [4.59, 5.76, 47.98], [3.15, 7.11, 48.04], [3.06, 4.57, 46.8], [5.38, 6.27, 46.45], [3.27, 7.27, 45.23], [2.11, 4.03, 45.28], [0.97, 5.54, 45.27], [5.56, 6.39, 43.91], [3.26, 4.75, 43.91], [0.97, 5.57, 42.55], [4.41, 5.57, 42.55], [3.26, 7.22, 42.55], [3.26, 4.75, 41.19], [5.56, 6.39, 41.19], [3.26, 7.22, 39.83], [2.12, 3.92, 39.83], [0.97, 5.57, 39.83], [5.56, 6.39, 38.47], [3.26, 4.75, 38.47], [0.97, 5.57, 37.11], [4.41, 5.57, 37.11], [3.26, 7.22, 37.11], [3.32, 4.74, 35.7], [5.61, 6.4, 35.82], [3.23, 7.27, 34.41], [2.06, 3.99, 34.35], [1.03, 5.57, 34.41], [5.47, 6.26, 33.19], [3.15, 4.57, 32.89], [0.98, 5.63, 31.76], [4.53, 5.66, 31.77], [3.24, 6.96, 31.57], [5.73, 6.15, 30.5], [1.16, 3.23, 49.03], [3.29, 2.32, 47.98], [0.01, 2.46, 47.98], [5.44, 3.82, 48.04], [5.35, 1.28, 46.8], [0.79, 2.98, 46.45], [5.56, 3.98, 45.23], [4.41, 0.74, 45.28], [3.27, 2.24, 45.27], [0.97, 3.1, 43.91], [5.56, 1.45, 43.91], [3.26, 2.28, 42.55], [6.7, 2.28, 42.55], [5.56, 3.92, 42.55], [5.56, 1.45, 41.19], [0.97, 3.1, 41.19], [5.56, 3.92, 39.83], [4.41, 0.63, 39.83], [3.26, 2.28, 39.83], [0.97, 3.1, 38.47], [5.56, 1.45, 38.47], [3.26, 2.28, 37.11], [6.7, 2.28, 37.11], [5.56, 3.92, 37.11], [5.58, 1.47, 35.72], [0.99, 3.11, 35.82], [5.52, 3.88, 34.42], [4.33, 0.67, 34.33], [3.21, 2.19, 34.41], [0.8, 3.1, 33.17], [5.4, 1.31, 32.94], [3.22, 2.29, 31.71], [6.76, 2.44, 31.55], [5.39, 3.73, 31.63], [1.12, 3.37, 30.56], [3.45, 9.82, 49.03], [5.59, 8.91, 47.98], [2.3, 9.05, 47.98], [0.85, 0.52, 48.04], [0.76, 7.87, 46.8], [3.09, 9.57, 46.45], [0.98, 0.68, 45.23], [6.7, 7.32, 45.28], [5.56, 8.83, 45.27], [3.26, 9.69, 43.91], [0.97, 8.04, 43.91], [5.56, 8.87, 42.55], [2.12, 8.87, 42.55], [0.97, 0.63, 42.55], [0.97, 8.04, 41.19], [3.26, 9.69, 41.19], [0.97, 0.63, 39.83], [6.7, 7.22, 39.83], [5.56, 8.87, 39.83], [3.26, 9.69, 38.47], [0.97, 8.04, 38.47], [5.56, 8.87, 37.11], [2.12, 8.87, 37.11], [0.97, 0.63, 37.11], [1.0, 8.05, 35.71], [3.28, 9.65, 35.83], [0.93, 0.73, 34.43], [6.68, 7.32, 34.43], [5.57, 8.8, 34.43], [3.2, 9.5, 33.17], [0.83, 7.93, 32.9], [5.44, 8.93, 31.68], [1.95, 9.07, 31.64], [0.98, 0.68, 31.93], [3.29, 0.02, 30.65]], "relaxed_positions_A": [[1.72, 1.01, 6.97], [0.0, 8.01, 7.0], [1.72, 3.1, 8.02], [0.0, 0.05, 7.89], [1.72, 6.94, 7.98], [0.0, 1.98, 9.02], [1.72, 8.99, 9.06], [1.72, 4.05, 10.26], [6.88, 6.85, 10.35], [1.72, 1.83, 11.35], [0.0, 4.95, 11.38], [1.72, 8.05, 11.38], [0.0, 3.03, 12.38], [1.72, 5.83, 12.48], [1.72, 0.89, 13.67], [0.0, 7.97, 13.76], [1.72, 3.09, 14.72], [0.0, 0.0, 14.77], [1.72, 6.79, 14.83], [0.0, 1.91, 15.78], [1.72, 8.99, 15.88], [1.72, 4.05, 17.07], [0.0, 6.85, 17.17], [1.72, 1.85, 18.12], [0.0, 4.94, 18.18], [1.72, 8.04, 18.23], [0.0, 3.03, 19.19], [1.72, 5.83, 19.29], [1.72, 0.89, 20.47], [0.0, 7.97, 20.57], [1.72, 3.09, 21.53], [0.0, 0.0, 21.58], [1.72, 6.79, 21.63], [0.0, 1.91, 22.59], [1.72, 8.99, 22.69], [1.72, 4.05, 23.88], [0.0, 6.85, 23.98], [1.72, 1.92, 24.88], [-0.0, 4.96, 24.98], [1.72, 8.04, 25.12], [0.01, 3.03, 25.94], [1.74, 5.84, 26.09], [1.58, 1.02, 27.78], [0.0, 7.9, 27.38], [1.77, 3.31, 28.3], [6.83, 9.78, 28.55], [1.62, 6.85, 28.5], [6.14, 1.44, 29.99], [1.04, 8.54, 30.02], [5.16, 1.01, 6.97], [3.44, 8.01, 7.0], [5.16, 3.1, 8.02], [3.44, 0.05, 7.89], [5.16, 6.94, 7.98], [3.44, 1.98, 9.02], [5.16, 8.99, 9.06], [5.16, 4.05, 10.26], [3.44, 6.85, 10.35], [5.16, 1.83, 11.35], [3.44, 4.95, 11.38], [5.16, 8.05, 11.38], [3.44, 3.03, 12.38], [5.16, 5.83, 12.48], [5.16, 0.89, 13.67], [3.44, 7.97, 13.76], [5.16, 3.09, 14.72], [3.44, 0.0, 14.77], [5.16, 6.79, 14.83], [3.44, 1.91, 15.78], [5.16, 8.99, 15.88], [5.16, 4.05, 17.07], [3.44, 6.85, 17.17], [5.16, 1.85, 18.12], [3.44, 4.94, 18.18], [5.16, 8.04, 18.23], [3.44, 3.03, 19.19], [5.16, 5.83, 19.29], [5.16, 0.89, 20.47], [3.44, 7.97, 20.57], [5.16, 3.09, 21.53], [3.44, 0.0, 21.58], [5.16, 6.79, 21.63], [3.44, 1.91, 22.59], [5.16, 8.99, 22.69], [5.16, 4.05, 23.88], [3.44, 6.85, 23.98], [5.14, 1.87, 25.02], [3.45, 4.95, 24.98], [5.18, 8.03, 24.99], [3.42, 3.07, 26.03], [5.17, 5.83, 26.02], [5.21, 1.0, 27.4], [3.03, 8.27, 27.51], [5.44, 3.06, 28.54], [3.5, 0.2, 28.57], [4.97, 6.75, 28.39], [3.51, 2.38, 29.2], [5.12, 8.77, 29.26], [5.75, 6.53, 49.04], [1.0, 5.62, 47.99], [4.6, 5.76, 47.99], [3.15, 7.12, 48.04], [3.06, 4.58, 46.8], [5.38, 6.28, 46.45], [3.27, 7.28, 45.24], [2.11, 4.04, 45.29], [0.98, 5.55, 45.28], [5.56, 6.4, 43.92], [3.27, 4.76, 43.92], [0.97, 5.58, 42.56], [4.41, 5.58, 42.56], [3.27, 7.23, 42.56], [3.27, 4.76, 41.2], [5.56, 6.4, 41.2], [3.27, 7.23, 39.84], [2.12, 3.93, 39.84], [0.97, 5.58, 39.84], [5.56, 6.4, 38.47], [3.27, 4.76, 38.47], [0.97, 5.58, 37.11], [4.41, 5.58, 37.11], [3.27, 7.23, 37.11], [3.31, 4.75, 35.7], [5.61, 6.4, 35.8], [3.23, 7.27, 34.42], [2.07, 4.0, 34.38], [1.02, 5.57, 34.41], [5.46, 6.27, 33.17], [3.16, 4.58, 32.89], [0.98, 5.61, 31.78], [4.53, 5.65, 31.75], [3.23, 6.92, 31.49], [5.76, 6.15, 30.49], [1.16, 3.24, 49.04], [3.3, 2.33, 47.99], [0.01, 2.47, 47.99], [5.44, 3.83, 48.04], [5.35, 1.29, 46.8], [0.8, 2.99, 46.45], [5.57, 3.99, 45.24], [4.41, 0.74, 45.29], [3.27, 2.25, 45.28], [0.97, 3.11, 43.92], [5.56, 1.46, 43.92], [3.27, 2.29, 42.56], [6.7, 2.29, 42.56], [5.56, 3.93, 42.56], [5.56, 1.46, 41.2], [0.97, 3.11, 41.2], [5.56, 3.93, 39.84], [4.41, 0.64, 39.84], [3.27, 2.29, 39.84], [0.97, 3.11, 38.47], [5.56, 1.46, 38.47], [3.27, 2.29, 37.11], [6.7, 2.29, 37.11], [5.56, 3.93, 37.11], [5.57, 1.47, 35.71], [0.99, 3.12, 35.8], [5.53, 3.9, 34.43], [4.35, 0.69, 34.35], [3.2, 2.19, 34.4], [0.79, 3.11, 33.15], [5.39, 1.32, 32.93], [3.21, 2.29, 31.73], [6.75, 2.43, 31.58], [5.38, 3.72, 31.59], [1.12, 3.35, 30.54], [3.45, 9.83, 49.04], [5.59, 8.91, 47.99], [2.3, 9.06, 47.99], [0.85, 0.53, 48.04], [0.77, 7.88, 46.8], [3.09, 9.57, 46.45], [0.98, 0.69, 45.24], [6.7, 7.33, 45.29], [5.56, 8.84, 45.28], [3.27, 9.7, 43.92], [0.97, 8.05, 43.92], [5.56, 8.87, 42.56], [2.12, 8.87, 42.56], [0.97, 0.64, 42.56], [0.97, 8.05, 41.2], [3.27, 9.7, 41.2], [0.97, 0.64, 39.84], [6.7, 7.23, 39.84], [5.56, 8.87, 39.84], [3.27, 9.7, 38.47], [0.97, 8.05, 38.47], [5.56, 8.87, 37.11], [2.12, 8.87, 37.11], [0.97, 0.64, 37.11], [1.0, 8.06, 35.7], [3.28, 9.66, 35.81], [0.93, 0.73, 34.45], [6.68, 7.32, 34.43], [5.57, 8.81, 34.42], [3.19, 9.48, 33.15], [0.84, 7.92, 32.88], [5.44, 8.93, 31.69], [1.96, 9.07, 31.68], [0.96, 0.67, 31.93], [3.29, 0.04, 30.66]], "largest_force_eV_per_A": 0.037}, "notes_on_the_results": {"warnings": ["SrTiO₃'s bare levels, and so the dipole, are those of its partly filled plane, and may be far from a real surface's. So may the line-up, where the crystals hardly bond."]}, "run_times": ["structure search with the learned potential PET-MAD and D3 (203 atoms): 629 s on 16 vCPUs (AMD EPYC).", "r²SCAN+rVV10 potentials and edges of a bulk crystal in our DFT code, 2 runs (5 to 14 atoms): 4 to 8 s each on 16 vCPUs (AMD EPYC).", "HSE06 band edges of a bulk crystal in our DFT code, 2 runs (5 to 14 atoms): 5 to 11 s each on 16 vCPUs (Intel Xeon).", "r²SCAN+rVV10 relaxation of a slab in our DFT code, 3 runs (98 to 203 atoms): 49 to 901 s each on 16 vCPUs (Intel Xeon).", "r²SCAN+rVV10 single point of a slab in our DFT code, 3 runs (98 to 203 atoms): 75 to 473 s each on 16 vCPUs (Intel Xeon)."]}